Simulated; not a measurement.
{"formula": "ScV6Sn6", "space_group": "P6/mmm", "property": "orbital make-up of the electronic states", "method": {"name": "r²SCAN, with Löwdin's projections of the states", "program": "our DFT code", "known_error": "In our tests on 61 crystals, our DFT code and VASP agreed within 0.05 eV on a centre and 1 point on a share nine times in ten, but another choice of orbitals often changes a share by 10 to 60% of itself, and typically moves a centre by 0.1 eV, or by 0.3 for an early metal's d and 0.7 for a metal's p."}, "notes": ["Our DFT code projects the states on free atoms' orbitals, made orthogonal by Löwdin's method, and our own script averages over energy, so counts and shares are approximate.", "A shell's centre is the mean energy of the middle 80% of its filled states, over all its element's atoms, and its marks are the means around their 10% and 90% points. Its count includes its share of the bonds, so a formally empty shell has one too.", "Energies are from the Fermi level, and states are counted down to −17 eV. A shell may have gaps between its marks, so its centre is a mean and needn't be a level. Weight in a distant band can pull a mark far out, and the centre too.", "Densities of states are of both spins, and are converged to about 5%, except beside narrow peaks and in dips. Those at the Fermi level are averaged over about 0.1 eV, so beside a steep edge they take in its tail.", "The rest of the states lies in shells that aren't named, such as most elements' outer s, or in no orbital, as between the atoms. Most metals' empty p shells aren't projected on, so their neighbours' counts and shares take in part of that weight.", "The d shell of Sc is wide enough to take in part of the neighbours' states, so its weight in the filled states and at the Fermi level can be too high.", "These states are calculated without spin–orbit coupling, which would split Sn 5p."], "values": {"filled_shells": {"Sc 3d": {"electrons_per_atom": 2.0, "centre_eV": -1.67, "lower_mark_eV": -5.8, "upper_mark_eV": -0.4}, "V 3d": {"electrons_per_atom": 4.0, "centre_eV": -1.53, "lower_mark_eV": -3.8, "upper_mark_eV": -0.5}, "Sn 5s": {"electrons_per_atom": 1.4, "centre_eV": -7.79, "lower_mark_eV": -10.1, "upper_mark_eV": -3.9}, "Sn 5p": {"electrons_per_atom": 2.9, "centre_eV": -3.11, "lower_mark_eV": -6.8, "upper_mark_eV": -1.1}}, "states_at_the_fermi_level_per_eV_per_atom": 0.3, "mean_states_per_eV_per_atom_in_ranges_from_the_fermi_level": {"−1.5 to 0 eV": 0.96, "−0.3 to 0 eV": 0.42, "0 to 0.3 eV": 0.54, "0 to 1.5 eV": 0.94}, "shares_at_the_fermi_level_percent": {"V 3d": 73, "Sn 5p": 15, "Sc 3d": 6, "Sn 5s": 2, "the rest": 4}, "states_at_the_fermi_level_per_eV_per_atom_of_its_element": {"Sc 3d": 0.25, "V 3d": 0.48, "Sn 5s": 0.011, "Sn 5p": 0.098}}, "structure": {"cell": {"a": 5.432, "c": 9.204}, "sites": [["Sc", "1a", 0, 0, 0], ["V", "6i", 0.5, 0, 0.2478], ["Sn", "2c", "1/3", "2/3", 0], ["Sn", "2d", "1/3", "2/3", 0.5], ["Sn", "2e", 0, 0, 0.3199]], "relaxed_in": "r²SCAN", "starting_structure": "a guess, made by putting other elements into another crystal's structure, and relaxing or resizing it with learned potentials"}, "ground_state": {"method": "r²SCAN", "program": "our DFT code", "energy_above_hull_meV_per_atom": 0, "magnetic_order": "none"}, "notes_on_the_results": {"notes": ["Within 1.5 eV of the Fermi level the density of states, per eV and atom and averaged over about 0.1 eV, is highest (2.04) at the upper end of that range. Within 1.5 eV of the Fermi level it is lowest (0.30) at −0.05 eV."]}, "run_times": {"this_property": ["Our DFT code, r²SCAN single point with density of states (13 atoms, 256 k-points, 1,372-point k-mesh for the density of states): 19 s on 16 vCPUs (AMD EPYC)."]}}